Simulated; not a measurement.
{"formula": "La2Pd5Cu5", "space_group": "Pmmm", "property": "plasma frequency and Fermi velocity", "method": {"name": "r²SCAN", "program": "The DFT code and BoltzTraP2 26.3.1", "known_error": "In our tests on 28 metals, its plasma frequencies missed the measured ones by 13% in the median and were mostly too high, most of all in the magnets Fe and FeSn, at 1.7 and 2.6 times the measured."}, "notes": ["BoltzTraP2 interpolated the bands from 444 irreducible k-points. The sums over the Fermi surface are at 300 K, without spin–orbit coupling. The plasma frequency is Drude's, unscreened. All electrons are taken to have one mean free path λ, which isn't calculated. Correlations that make electrons heavier are left out."], "values": {"plasma_frequency_eV": 4.2, "rms_fermi_velocity_1e5_m_per_s": 5.56, "resistivity_times_mean_free_path_1e-16_ohm_m2": 16.3, "lowest_plasma_frequency_eV": 3.2, "highest_plasma_frequency_eV": 5.58, "resistivity_times_mean_free_path_along_best_axis_1e-16_ohm_m2": 9.75, "resistivity_times_mean_free_path_along_worst_axis_1e-16_ohm_m2": 25.8}, "structure": {"cell": {"a": 4.074, "b": 5.472, "c": 9.086}, "sites": [["La", "1a", 0, 0, 0], ["La", "1g", 0, 0.5, 0.5], ["Pd", "1d", 0.5, 0, 0.5], ["Pd", "4v", 0.5, 0.2503, 0.241], ["Cu", "1f", 0.5, 0.5, 0], ["Cu", "2q", 0, 0, 0.3325], ["Cu", "2r", 0, 0.5, 0.1524]], "relaxed_in": "r²SCAN", "starting_structure": "a guess, made by putting other elements into a known structure and scaling its cell"}, "ground_state": {"method": "r²SCAN", "program": "dft", "energy_above_hull_meV_per_atom": 7, "magnetic_order": "none"}, "notes_on_the_results": {"notes": ["The plasma frequency is 5.58 eV along a, 3.40 along c and 3.20 along b, with a root mean square of 4.20. On their own k-mesh, these sums have 0.37 states per eV and atom at the Fermi level.", "The resistivity times λ is 9.75 × 10⁻¹⁶ Ω m² along a, 23.2 along c and 25.8 along b, with a harmonic mean of 16.3."]}, "run_times": {"this_property": ["r²SCAN single point with band energies, 5 runs (12 atoms, 210 k-points): from 7 s (bands at 75 k-points) to 52 s (bands at 320 k-points) on 16 vCPUs, summing to 2.6 min.", "BoltzTraP2, band interpolation and Boltzmann transport, 3 runs (12 atoms, 8 bands): from 3 s (75 irreducible k-points) to 4 s (444 irreducible k-points) on 4 vCPUs (AMD EPYC), summing to 11 s.", "Together these used 42 vCPU-minutes."]}}